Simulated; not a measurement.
{"material": "P-3m1 La₂O₃(0001) on R-3m Bi₂Te₂S(0001)", "family": "junctions of semiconductors and insulators", "design": {"substrate": "Bi2Te2S", "film": "La2O3", "fit": 1}, "method": "One abrupt interface between two stoichiometric slabs in vacuum, at 0 K, with the film strained to the substrate. Indices are on the axes of each space group's standard setting. Each crystal was relaxed beforehand in r²SCAN+rVV10 in VASP. The learned potential PET-MAD ranked its faces and endings, and with D3 chose the arrangement, and but for magnetic metals and some other magnets set the film's thinning and inner displacements and each slab's far face, which DFT holds as they are. r²SCAN+rVV10 in our DFT code (PAW, 480 eV, dipole correction) relaxed up to 6 Å on each side of the interface, and the same atoms of each slab alone, for up to three pairs of endings. The values are those of the pair with the highest work of separation less the cost of its two cuts, which is the potential's less what the bare slabs gain in DFT. Band edges are those of the unstrained bulk crystals in HSE06, plus any spin–orbit shift, lined up by the atoms' potentials in each slab's middle, and followed to the interface along any field there. The spin–orbit shifts of Bi₂Te₂S are HSE06's own, on that build. They're how far the whole zone's edges move, against the mean potential, when the coupling is turned on. The spin–orbit shifts of La₂O₃ are from r²SCAN in VASP.", "check_against_measurements": {"summary": "The valence offsets were compared with published measurements on 103 pairs, whatever face was measured, and the conduction offsets on 40, many of them derived from measured gaps. They were 0.91 and 0.93 eV off (root mean square). Half of the valence offsets were within 0.38 eV, but 19 missed by over 1 eV, and the worst by 3.9 eV. Sorted afterwards, those with a face that is said to be made neutral by a partly filled plane, or with a warning of a field, did no better than predicting no change, and those with a gap of over 6 eV were about 1.2 eV off. The work and the dipole are unchecked. About a fifth of the library was added after this comparison: most of its magnets, ordered alloys and semimetals, every crystal of over 24 atoms, and those with Pr, Nd or a noble gas.", "properties": {"valence offset": {"bar": "missed, with a mean error in a change of 0.92 eV, against a bar of 0.35 and 1.76 for predicting no change", "least_change_taken_as_resolved": "0.95 eV"}, "conduction offset": {"bar": "missed, with a mean error in a change of 0.70 eV, against a bar of 0.35 and 1.42 for predicting no change", "least_change_taken_as_resolved": "0.95 eV"}}}, "known_limit": "Our DFT code often warns that a k-mesh, which is shifted off Γ, lacks the crystal's symmetry. For 107 bulk crystals with that warning, the HSE06 gaps were within 0.1 eV of VASP's. Its effect on the slabs is untested.", "warnings": ["Nothing tests how far the two crystals would react in time, or whether this interface could be grown. Other faces, endings or oxygen contents can give very different values."], "caution": "Some of these results are doubtful; see the notes after them.", "substrate": {"formula": "Bi2Te2S", "space_group": "R-3m", "lattice_lengths_A": [4.259, 4.259, 30.581], "face": "(0001)", "cells_in_the_ending": 1, "outer_planes_before_relaxing": "Te, Bi at 1.8 Å", "on_the_relaxed_bare_face": "each element's outermost atom lies at a depth of 0.0 Å for Te, 1.8 Å for Bi and 3.5 Å for S", "hse06_gap_eV": 0.14, "r2scan_rvv10_gap_without_spin_orbit_coupling_eV": 0.61, "spin_orbit_coupling_included": true, "bare_ionisation_energy_eV": 5.33, "bare_electron_affinity_eV": 5.2}, "film": {"formula": "La2O3", "space_group": "P-3m1", "lattice_lengths_A": [3.924, 3.924, 6.077], "face": "(0001)", "cells_in_the_ending": 1, "outer_planes_before_relaxing": "O, La at 0.7 Å, O at 2.1 Å", "on_the_relaxed_bare_face": "each element's outermost atom lies at a depth of 0.0 Å for O and 0.7 Å for La", "note": "The lattice lengths are the unstrained crystal's, and the bare levels the strained film's.", "hse06_gap_eV": 5.27, "r2scan_rvv10_gap_without_spin_orbit_coupling_eV": 4.18, "spin_orbit_coupling_included": true, "bare_ionisation_energy_eV": 6.89, "bare_electron_affinity_eV": 1.62}, "fit": "9 cells of La₂O₃(0001) on 7 of Bi₂Te₂S(0001), with [2-1-10] along [41-50], in 110.0 Å² and 240 atoms; the film is strained by −4.3% and −4.3% in the plane and +5.4% along its normal", "values": {"valence_offset_eV": -1.54, "conduction_offset_eV": 3.6, "work_of_separation_J_per_m2": 0.29, "shortest_distance_across_A": 3.17, "interface_dipole_eV": 0.02, "alignment": "straddling (type I), with the lower conduction edge in Bi₂Te₂S and the higher valence edge in Bi₂Te₂S"}, "standard_errors": {}, "definitions": {"valence_offset_eV": "The film's valence edge less the substrate's.", "conduction_offset_eV": "The film's conduction edge less the substrate's.", "work_of_separation_J_per_m2": "The energy to part the interface into two relaxed slabs, with the film still strained.", "shortest_distance_across_A": "The shortest distance between an atom of the substrate and one of the film.", "interface_dipole_eV": "How far joining raises the film's levels against the substrate's, from where a common vacuum level puts them."}, "search": ["the learned potential PET-MAD, with D3's dispersion, relaxed 32 placings, and has a work of separation of 0.41 J/m² for this one", "Bi₂Te₂S ends, before relaxing and in one cell of its face, in Te, Bi at 1.8 Å", "La₂O₃ ends, before relaxing and in one cell of its face, in O, La at 0.7 Å, O at 2.1 Å"], "other_endings": [], "bonding": "shortest distance across 3.17 Å (O–Te, the film's atom first); contacts within 1.17 times their covalent radii and 0.7 Å of both atoms' shortest: La–Te 2.7 per nm² at 3.75–3.79 Å", "structure": {"cell_A": [[-2.13, 11.066, 0.0], [-8.518, -7.377, 0.0], [0.0, 0.0, 61.44]], "symbols": "Te Bi S Bi Te Te Bi S Bi Te Te Bi S Bi Te Te Bi S Bi Te Te Bi S Bi Te Te Bi S Bi Te Te Bi S Bi Te Te Bi S Bi Te Te Bi S Bi Te Te Bi S Bi Te Te Bi S Bi Te Te Bi S Bi Te Te Bi S Bi Te Te Bi S Bi Te Te Bi S Bi Te Te Bi S Bi Te Te Bi S Bi Te Te Bi S Bi Te Te Bi S Bi Te Te Bi S Bi Te Te Bi S Bi Te O La O La O O La O La O O La O La O O La O La O O La O La O O La O La O O La O La O O La O La O O La O La O O La O La O O La O La O O La O La O O La O La O O La O La O O La O La O O La O La O O La O La O O La O La O O La O La O O La O La O O La O La O O La O La O O La O La O O La O La O O La O La O O La O La O O La O La O", "substrate_atoms": 105, "positions_from_the_learned_potential_A": [[-4.25, 0.0, 6.87], [-4.25, -2.45, 8.64], [-6.38, -1.23, 10.38], [-4.26, -0.0, 12.1], [-4.26, -2.46, 13.88], [-6.39, -1.23, 17.06], [-6.39, -3.69, 18.84], [-4.26, -2.46, 20.57], [-6.39, -1.23, 22.3], [-6.39, -3.69, 24.08], [-4.26, -2.46, 27.26], [-6.39, -1.23, 29.03], [-6.41, -3.67, 30.78], [-4.28, -2.46, 32.51], [-6.39, -1.22, 34.31], [-6.38, 3.69, 6.87], [-6.38, 1.24, 8.64], [-8.51, 2.46, 10.38], [-6.39, 3.69, 12.1], [-6.39, 1.23, 13.88], [-8.52, 2.46, 17.06], [-8.52, 0.0, 18.84], [-6.39, 1.23, 20.57], [-8.52, 2.46, 22.3], [-8.52, 0.0, 24.08], [-6.39, 1.23, 27.26], [-8.52, 2.46, 29.03], [-8.5, 0.0, 30.77], [-6.39, 1.21, 32.5], [-8.53, 2.46, 34.24], [-2.12, 3.69, 6.87], [-2.12, 1.24, 8.64], [-4.25, 2.46, 10.38], [-2.13, 3.69, 12.1], [-2.13, 1.23, 13.88], [-4.26, 2.46, 17.06], [-4.26, 0.0, 18.84], [-2.13, 1.23, 20.57], [-4.26, 2.46, 22.3], [-4.26, 0.0, 24.08], [-2.13, 1.23, 27.26], [-4.26, 2.46, 29.03], [-4.26, -0.03, 30.78], [-2.14, 1.22, 32.47], [-4.21, 2.43, 34.26], [-4.25, 7.38, 6.87], [-4.25, 4.92, 8.64], [-6.38, 6.15, 10.38], [-4.26, 7.38, 12.1], [-4.26, 4.92, 13.88], [-6.39, 6.15, 17.06], [-6.39, 3.69, 18.84], [-4.26, 4.92, 20.57], [-6.39, 6.15, 22.3], [-6.39, 3.69, 24.08], [-4.26, 4.92, 27.26], [-6.39, 6.15, 29.03], [-6.37, 3.67, 30.77], [-4.27, 4.91, 32.48], [-6.44, 6.11, 34.27], [-6.38, -3.69, 6.87], [-8.51, 4.92, 8.64], [-8.51, -4.92, 10.38], [-6.39, -3.69, 12.1], [-8.52, 4.92, 13.88], [-8.52, -4.92, 17.06], [-10.65, 3.69, 18.84], [-8.52, 4.92, 20.57], [-8.52, -4.92, 22.3], [-10.65, 3.69, 24.08], [-8.52, 4.92, 27.26], [-8.52, -4.92, 29.03], [-0.0, 0.0, 30.7], [-8.53, 4.92, 32.47], [-8.51, -4.93, 34.24], [-8.51, 0.0, 6.87], [-8.51, -2.45, 8.64], [-2.12, 6.15, 10.38], [-8.52, -0.0, 12.1], [-8.52, -2.46, 13.88], [-2.13, 6.15, 17.06], [-2.13, 3.69, 18.84], [-8.52, -2.46, 20.57], [-2.13, 6.15, 22.3], [-2.13, 3.69, 24.08], [-8.52, -2.46, 27.26], [-2.13, 6.15, 29.03], [-2.13, 3.71, 30.78], [-8.52, -2.45, 32.5], [-2.15, 6.21, 34.26], [-10.64, 3.69, 6.87], [-2.12, 8.61, 8.64], [-2.12, -1.23, 10.38], [-0.0, -0.0, 12.1], [-2.13, 8.61, 13.88], [-2.13, -1.23, 17.06], [-4.26, 7.38, 18.84], [-2.13, 8.61, 20.57], [-2.13, -1.23, 22.3], [-4.26, 7.38, 24.08], [-2.13, 8.61, 27.26], [-2.13, -1.23, 29.03], [-4.29, 7.36, 30.78], [-2.13, 8.6, 32.47], [-2.12, -1.22, 34.25], [-4.87, -2.79, 54.57], [-5.58, 6.64, 53.84], [-7.7, 6.23, 52.24], [-4.87, -2.79, 50.66], [-5.57, 6.64, 49.92], [-4.86, -2.79, 48.15], [-5.57, 6.64, 47.42], [-7.7, 6.23, 45.84], [-4.86, -2.79, 44.26], [-5.58, 6.64, 43.53], [-4.86, -2.78, 41.77], [-5.57, 6.64, 41.01], [-5.57, -4.81, 39.45], [-4.88, -2.78, 37.81], [-5.52, 6.68, 37.2], [-5.58, 0.9, 54.57], [-4.16, -0.74, 53.84], [-6.28, -1.14, 52.24], [-5.58, 0.9, 50.66], [-4.15, -0.74, 49.92], [-5.57, 0.9, 48.15], [-4.15, -0.74, 47.42], [-6.28, -1.15, 45.84], [-5.57, 0.9, 44.26], [-4.16, -0.74, 43.53], [-5.58, 0.9, 41.77], [-4.16, -0.74, 41.01], [-6.28, -1.15, 39.42], [-5.57, 0.9, 37.83], [-4.16, -0.73, 37.11], [-6.28, 4.59, 54.57], [-4.87, 2.95, 53.84], [-6.99, 2.54, 52.24], [-6.29, 4.59, 50.66], [-4.86, 2.95, 49.92], [-6.28, 4.59, 48.15], [-4.86, 2.95, 47.42], [-6.99, 2.54, 45.84], [-6.28, 4.59, 44.26], [-4.87, 2.95, 43.53], [-6.29, 4.6, 41.77], [-4.88, 2.95, 41.02], [-7.02, 2.55, 39.46], [-6.31, 4.64, 37.88], [-4.92, 2.99, 37.22], [-2.03, -0.33, 54.57], [-2.74, 9.1, 53.84], [-4.86, 8.69, 52.24], [-2.03, -0.33, 50.66], [-2.73, 9.1, 49.92], [-2.03, -0.33, 48.15], [-2.74, 9.1, 47.42], [-4.86, 8.69, 45.84], [-2.03, -0.33, 44.26], [-2.74, 9.1, 43.53], [-2.03, -0.33, 41.77], [-2.74, 9.1, 41.01], [-4.84, 8.72, 39.45], [-2.02, -0.37, 37.83], [-2.69, 9.07, 37.13], [-2.74, 3.36, 54.57], [-1.32, 1.72, 53.84], [-3.44, 1.32, 52.24], [-2.74, 3.36, 50.66], [-1.32, 1.72, 49.92], [-2.74, 3.36, 48.15], [-1.32, 1.72, 47.42], [-3.44, 1.31, 45.84], [-2.74, 3.36, 44.26], [-1.32, 1.72, 43.53], [-2.74, 3.36, 41.76], [-1.31, 1.72, 41.01], [-3.47, 1.31, 39.46], [-2.76, 3.33, 37.9], [-1.37, 1.69, 37.15], [-3.45, 7.05, 54.57], [-2.03, 5.41, 53.84], [-4.15, 5.0, 52.24], [-3.45, 7.05, 50.66], [-2.02, 5.41, 49.92], [-3.45, 7.05, 48.15], [-2.03, 5.41, 47.42], [-4.15, 5.0, 45.84], [-3.45, 7.05, 44.26], [-2.03, 5.41, 43.53], [-3.44, 7.05, 41.77], [-2.03, 5.4, 41.02], [-4.15, 5.01, 39.49], [-3.4, 7.05, 37.88], [-2.01, 5.35, 37.23], [-7.7, -5.25, 54.57], [-8.42, 4.18, 53.84], [-10.54, 3.77, 52.24], [-7.71, -5.25, 50.66], [-8.41, 4.18, 49.92], [-7.7, -5.25, 48.15], [-8.41, 4.18, 47.42], [-10.54, 3.77, 45.84], [-7.7, -5.25, 44.26], [-8.41, 4.18, 43.53], [-7.71, -5.25, 41.77], [-8.42, 4.18, 41.01], [-10.54, 3.77, 39.46], [-7.74, -5.24, 37.83], [-8.42, 4.22, 37.14], [-8.41, -1.56, 54.57], [-7.0, -3.2, 53.84], [-9.12, -3.6, 52.24], [-8.42, -1.56, 50.66], [-6.99, -3.2, 49.92], [-8.41, -1.56, 48.15], [-6.99, -3.2, 47.42], [-9.12, -3.61, 45.84], [-8.41, -1.56, 44.26], [-7.0, -3.2, 43.53], [-8.41, -1.56, 41.76], [-6.99, -3.2, 41.01], [-9.11, -3.64, 39.46], [-8.4, -1.56, 37.84], [-7.0, -3.21, 37.11], [-9.12, 2.13, 54.57], [-7.71, 0.49, 53.84], [-9.83, 0.09, 52.24], [-9.13, 2.13, 50.66], [-7.7, 0.49, 49.92], [-9.12, 2.13, 48.15], [-7.7, 0.49, 47.42], [-9.83, 0.08, 45.84], [-9.12, 2.13, 44.26], [-7.71, 0.49, 43.53], [-9.13, 2.13, 41.77], [-7.71, 0.49, 41.01], [-9.81, 0.08, 39.46], [-9.1, 2.15, 37.83], [-7.7, 0.49, 37.12]], "relaxed_positions_A": [[-4.25, 0.0, 6.87], [-4.25, -2.45, 8.64], [-6.38, -1.23, 10.38], [-4.26, 0.0, 12.1], [-4.26, -2.46, 13.88], [-6.39, -1.23, 17.06], [-6.39, -3.69, 18.84], [-4.26, -2.46, 20.57], [-6.39, -1.23, 22.3], [-6.39, -3.69, 24.08], [-4.26, -2.46, 27.26], [-6.39, -1.23, 29.03], [-6.4, -3.67, 30.77], [-4.27, -2.45, 32.5], [-6.39, -1.22, 34.29], [-6.38, 3.69, 6.87], [-6.38, 1.24, 8.64], [-8.51, 2.46, 10.38], [-6.39, 3.69, 12.1], [-6.39, 1.23, 13.88], [-8.52, 2.46, 17.06], [-8.52, 0.0, 18.84], [-6.39, 1.23, 20.57], [-8.52, 2.46, 22.3], [-8.52, 0.0, 24.08], [-6.39, 1.23, 27.26], [-8.52, 2.46, 29.03], [-8.5, 0.0, 30.77], [-6.38, 1.22, 32.49], [-8.53, 2.46, 34.24], [-2.12, 3.69, 6.87], [-2.12, 1.24, 8.64], [-4.25, 2.46, 10.38], [-2.13, 3.69, 12.1], [-2.13, 1.23, 13.88], [-4.26, 2.46, 17.06], [-4.26, 0.0, 18.84], [-2.13, 1.23, 20.57], [-4.26, 2.46, 22.3], [-4.26, 0.0, 24.08], [-2.13, 1.23, 27.26], [-4.26, 2.46, 29.03], [-4.26, -0.02, 30.78], [-2.14, 1.23, 32.47], [-4.22, 2.45, 34.25], [-4.25, 7.38, 6.87], [-4.25, 4.92, 8.64], [-6.38, 6.15, 10.38], [-4.26, 7.38, 12.1], [-4.26, 4.92, 13.88], [-6.39, 6.15, 17.06], [-6.39, 3.69, 18.84], [-4.26, 4.92, 20.57], [-6.39, 6.15, 22.3], [-6.39, 3.69, 24.08], [-4.26, 4.92, 27.26], [-6.39, 6.15, 29.03], [-6.37, 3.68, 30.76], [-4.26, 4.92, 32.46], [-6.41, 6.11, 34.25], [-6.38, -3.69, 6.87], [-8.51, 4.92, 8.64], [-8.51, -4.92, 10.38], [-6.39, -3.69, 12.1], [-8.52, 4.92, 13.88], [-8.52, -4.92, 17.06], [-10.65, 3.69, 18.84], [-8.52, 4.92, 20.57], [-8.52, -4.92, 22.3], [-10.65, 3.69, 24.08], [-8.52, 4.92, 27.26], [-8.52, -4.92, 29.03], [-0.0, 0.0, 30.71], [-8.52, 4.93, 32.47], [-8.51, -4.92, 34.24], [-8.51, 0.0, 6.87], [-8.51, -2.45, 8.64], [-2.12, 6.15, 10.38], [-8.52, 0.0, 12.1], [-8.52, -2.46, 13.88], [-2.13, 6.15, 17.06], [-2.13, 3.69, 18.84], [-8.52, -2.46, 20.57], [-2.13, 6.15, 22.3], [-2.13, 3.69, 24.08], [-8.52, -2.46, 27.26], [-2.13, 6.15, 29.03], [-2.12, 3.71, 30.76], [-8.51, -2.45, 32.49], [-2.14, 6.19, 34.24], [-10.64, 3.69, 6.87], [-2.12, 8.61, 8.64], [-2.12, -1.23, 10.38], [0.0, 0.0, 12.1], [-2.13, 8.61, 13.88], [-2.13, -1.23, 17.06], [-4.26, 7.38, 18.84], [-2.13, 8.61, 20.57], [-2.13, -1.23, 22.3], [-4.26, 7.38, 24.08], [-2.13, 8.61, 27.26], [-2.13, -1.23, 29.03], [-4.28, 7.37, 30.76], [-2.13, 8.6, 32.47], [-2.12, -1.22, 34.25], [-4.86, -2.79, 54.69], [-5.57, 6.64, 53.95], [-7.7, 6.24, 52.35], [-4.86, -2.79, 50.78], [-5.57, 6.64, 50.03], [-4.86, -2.79, 48.26], [-5.57, 6.64, 47.53], [-7.7, 6.23, 45.96], [-4.86, -2.78, 44.38], [-5.57, 6.64, 43.64], [-4.86, -2.78, 41.85], [-5.57, 6.64, 41.12], [-5.58, -4.83, 39.54], [-4.86, -2.77, 37.96], [-5.54, 6.67, 37.29], [-5.57, 0.9, 54.69], [-4.15, -0.74, 53.95], [-6.28, -1.14, 52.35], [-5.57, 0.9, 50.78], [-4.15, -0.74, 50.03], [-5.57, 0.9, 48.26], [-4.15, -0.74, 47.53], [-6.28, -1.15, 45.96], [-5.57, 0.9, 44.38], [-4.15, -0.74, 43.64], [-5.57, 0.9, 41.85], [-4.15, -0.73, 41.11], [-6.28, -1.15, 39.53], [-5.58, 0.9, 37.97], [-4.17, -0.73, 37.23], [-6.28, 4.59, 54.69], [-4.86, 2.95, 53.95], [-6.99, 2.55, 52.35], [-6.28, 4.59, 50.78], [-4.86, 2.95, 50.03], [-6.28, 4.59, 48.26], [-4.86, 2.95, 47.53], [-6.99, 2.54, 45.96], [-6.28, 4.59, 44.38], [-4.86, 2.95, 43.64], [-6.29, 4.59, 41.85], [-4.87, 2.95, 41.12], [-7.01, 2.54, 39.55], [-6.3, 4.62, 37.99], [-4.9, 2.97, 37.31], [-2.02, -0.33, 54.69], [-2.73, 9.1, 53.95], [-4.86, 8.7, 52.35], [-2.02, -0.33, 50.78], [-2.73, 9.1, 50.03], [-2.02, -0.33, 48.26], [-2.73, 9.1, 47.53], [-4.86, 8.69, 45.96], [-2.02, -0.33, 44.38], [-2.73, 9.1, 43.64], [-2.02, -0.33, 41.86], [-2.73, 9.11, 41.11], [-4.86, 8.71, 39.54], [-2.03, -0.35, 37.94], [-2.71, 9.08, 37.24], [-2.73, 3.36, 54.69], [-1.31, 1.72, 53.95], [-3.44, 1.32, 52.35], [-2.73, 3.36, 50.78], [-1.31, 1.72, 50.03], [-2.73, 3.36, 48.26], [-1.31, 1.72, 47.53], [-3.44, 1.31, 45.96], [-2.73, 3.36, 44.38], [-1.31, 1.72, 43.64], [-2.73, 3.36, 41.85], [-1.31, 1.72, 41.11], [-3.45, 1.3, 39.55], [-2.75, 3.34, 38.0], [-1.35, 1.71, 37.25], [-3.44, 7.05, 54.69], [-2.02, 5.41, 53.95], [-4.15, 5.01, 52.35], [-3.44, 7.05, 50.78], [-2.02, 5.41, 50.03], [-3.44, 7.05, 48.26], [-2.02, 5.41, 47.53], [-4.15, 5.0, 45.96], [-3.44, 7.05, 44.38], [-2.02, 5.41, 43.64], [-3.44, 7.05, 41.85], [-2.02, 5.41, 41.12], [-4.16, 5.01, 39.57], [-3.42, 7.05, 37.99], [-2.01, 5.37, 37.31], [-7.7, -5.24, 54.69], [-8.41, 4.18, 53.95], [-10.54, 3.78, 52.35], [-7.7, -5.25, 50.78], [-8.41, 4.18, 50.03], [-7.7, -5.24, 48.26], [-8.41, 4.18, 47.53], [-10.54, 3.77, 45.96], [-7.7, -5.24, 44.38], [-8.41, 4.18, 43.64], [-7.7, -5.25, 41.86], [-8.42, 4.18, 41.11], [-10.54, 3.77, 39.53], [-7.72, -5.24, 37.94], [-8.41, 4.21, 37.24], [-8.41, -1.56, 54.69], [-6.99, -3.2, 53.95], [-9.12, -3.6, 52.35], [-8.41, -1.56, 50.78], [-6.99, -3.19, 50.03], [-8.41, -1.56, 48.26], [-6.99, -3.19, 47.53], [-9.12, -3.6, 45.96], [-8.41, -1.56, 44.38], [-6.99, -3.2, 43.64], [-8.41, -1.56, 41.85], [-6.99, -3.2, 41.11], [-9.11, -3.62, 39.55], [-8.4, -1.56, 37.97], [-6.98, -3.2, 37.23], [-9.12, 2.13, 54.69], [-7.7, 0.49, 53.95], [-9.83, 0.09, 52.35], [-9.12, 2.13, 50.78], [-7.7, 0.49, 50.03], [-9.12, 2.13, 48.26], [-7.7, 0.49, 47.53], [-9.83, 0.08, 45.96], [-9.12, 2.13, 44.38], [-7.7, 0.49, 43.64], [-9.12, 2.13, 41.86], [-7.71, 0.5, 41.11], [-9.82, 0.09, 39.55], [-9.11, 2.14, 37.94], [-7.7, 0.48, 37.23]], "largest_force_eV_per_A": 0.038}, "notes_on_the_results": {"warnings": ["Spin–orbit coupling may close or invert Bi₂Te₂S's gap, so its edges may be out by a few tenths of an eV.", "In the slab of La₂O₃, the elements' potentials have shifted from the bulk's by amounts that differ by 0.41 eV, and their mean places its edges.", "The comparison with measurements had no search of the whole zone, and took every spin–orbit shift from r²SCAN, so it doesn't test how the edges of Bi₂Te₂S are found here."]}, "run_times": ["structure search with the learned potential PET-MAD and D3 (240 atoms): 328 s on 16 vCPUs (AMD EPYC).", "r²SCAN+rVV10 potentials and edges of a bulk crystal in our DFT code, 2 runs (5 atoms): 6 to 14 s each on 16 vCPUs (AMD EPYC).", "HSE06 band edges of a bulk crystal in our DFT code, 2 runs (5 atoms): 7 to 16 s each on 16 vCPUs (AMD EPYC).", "r²SCAN+rVV10 relaxation of a slab in our DFT code, 3 runs (105 to 240 atoms): 62 to 2,569 s each on 16 vCPUs (Intel Xeon).", "r²SCAN+rVV10 single point of a slab in our DFT code, 3 runs (105 to 240 atoms): 31 to 611 s each on 16 vCPUs (Intel Xeon).", "HSE06 band edges of Bi₂Te₂S, at listed points and over the zone, in our DFT code (5 atoms): 21 s on 16 vCPUs (Intel Xeon).", "HSE06 band edges of Bi₂Te₂S over the zone, without and with spin–orbit coupling, each started from r²SCAN, in our DFT code (5 atoms): 418 s on 16 vCPUs (Intel Xeon).", "HSE06 band edges of La₂O₃, at listed points and over the zone, in our DFT code (5 atoms): 16 s on 16 vCPUs (Intel Xeon)."]}